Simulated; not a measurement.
{"material": "Cmcm VB(010) on P6₃/mmc MoTe₂(0001)", "family": "metals on semiconductors and insulators", "design": {"substrate": "MoTe2", "film": "VB", "fit": 1}, "method": "One abrupt interface between two stoichiometric slabs in vacuum, at 0 K, with the film strained to the substrate. Indices are on the axes of each space group's standard setting. Each crystal was relaxed beforehand in r²SCAN+rVV10 in VASP. The learned potential PET-MAD ranked its faces and endings, and with D3 chose the arrangement, and but for magnetic metals and some other magnets set the film's thinning and inner displacements and each slab's far face, which DFT holds as they are. r²SCAN+rVV10 in our DFT code (PAW, 480 eV, dipole correction) relaxed up to 6 Å on each side of the interface, and the same atoms of each slab alone, for up to three pairs of endings. The values are those of the pair with the highest work of separation less the cost of its two cuts, which is the potential's less what the bare slabs gain in DFT. Band edges are those of the unstrained bulk crystals in HSE06, plus any spin–orbit shift from r²SCAN in VASP, lined up by the atoms' potentials in each slab's middle, and followed to the interface along any field there.", "check_against_measurements": {"summary": "The barriers were compared with published measurements on 249 pairs, whatever face was measured and with a pair's two barriers related by its measured gap, and were 0.45 eV off for electrons and 0.53 for holes (root mean square), with the largest misses on wide gaps. Their differences between two substrates under one metal beat predicting none, though for electrons only narrowly without the gaps of over 5 eV, but those between two metals on one substrate didn't: they were 0.44 eV off against 0.38, though 70% of those measured at 0.2 eV or more had the right sign. The works were compared with those of 62 pairs, mostly from liquid drops on ceramics or glass and then raised by 28% (the median by which the solid metals' calculated surface energies exceed their liquids' measured surface tensions), and were 0.76 J/m² too high on average, most of all on nitrides, SiC and diamond, and their differences were worse than predicting none (1.04 against 0.54 J/m²). The dipole is unchecked. Where two metals' barriers were calculated to differ by 0.65 eV or more, the measured difference was typically a third of that, so a ranking of metals is the calculation's, and may not hold in real contacts. The 25 electron barriers that were calculated at 0.6 eV or less, with 1.5 eV or more for holes, were 0.5 eV too low on average. About a fifth of the library was added after this comparison: most of its magnets, ordered alloys and semimetals, every crystal of over 24 atoms, and those with Pr, Nd or a noble gas. Eleven electron barriers with those metals, seven of them Cr's, were then 0.77 eV off, or 0.43 without Cr on BN, which was 2.2 eV too low. Three more were stopped unfinished.", "properties": {"electron barrier": {"bar": "missed, with an error in a change of substrate of 0.63 eV, against a bar of 0.40 and 1.31 for predicting no change", "least_change_taken_as_resolved": "0.65 eV"}, "hole barrier": {"bar": "missed, with an error in a change of substrate of 0.80 eV, against a bar of 0.40 and 1.71 for predicting no change", "least_change_taken_as_resolved": "0.8 eV"}}, "failed": {"a barrier's change between two metals on one substrate": "an error of 0.44 eV, against a bar of 0.40 and 0.38 for predicting no change", "work of separation": "an error in a change of 1.04 J/m², against a bar of 0.45 and 0.54 for predicting no change"}}, "known_limit": "Against measurements of liquid metals on crystals with a gap, this method's works of separation did worse than predicting no change. They are those of ideal, clean faces, and can be many times the measured ones, above all on diamond, SiC and nitrides.", "warnings": ["Nothing tests how far the two crystals would react in time, or whether this interface could be grown. Other faces, endings or oxygen contents can give very different values."], "substrate": {"formula": "MoTe2", "space_group": "P6_3/mmc", "lattice_lengths_A": [3.546, 3.546, 14.239], "face": "(0001)", "cells_in_the_ending": 1, "outer_planes_before_relaxing": "Te, Mo at 1.8 Å", "on_the_relaxed_bare_face": "each element's outermost atom lies at a depth of 0.0 Å for Te and 1.8 Å for Mo", "hse06_gap_eV": 1.21, "r2scan_rvv10_gap_without_spin_orbit_coupling_eV": 0.9, "spin_orbit_coupling_included": true, "bare_ionisation_energy_eV": 5.14, "bare_electron_affinity_eV": 3.93}, "film": {"formula": "VB", "space_group": "Cmcm", "lattice_lengths_A": [3.031, 7.999, 2.955], "face": "(010)", "cells_in_the_ending": 1, "outer_planes_before_relaxing": "V, B at 0.7 Å, B at 1.7 Å, V at 2.4 Å", "on_the_relaxed_bare_face": "each element's outermost atom lies at a depth of 0.0 Å for V and 0.6 Å for B", "note": "The lattice lengths are the unstrained crystal's, and the bare levels the strained film's.", "bare_work_function_eV": 3.88}, "fit": "6 cells of VB(010) on 5 of MoTe₂(0001), with [100] along [1-100], in 54.4 Å² and 132 atoms; the film is strained by +1.3% and +0.0% in the plane and −0.1% along its normal", "values": {"electron_barrier_eV": 0.34, "hole_barrier_eV": 0.87, "work_of_separation_J_per_m2": 1.71, "shortest_distance_across_A": 2.62, "interface_dipole_eV": -0.38}, "standard_errors": {}, "definitions": {"electron_barrier_eV": "The substrate's conduction edge less the Fermi level.", "hole_barrier_eV": "The Fermi level less the substrate's valence edge.", "work_of_separation_J_per_m2": "The energy to part the interface into two relaxed slabs, with the film still strained.", "shortest_distance_across_A": "The shortest distance between an atom of the substrate and one of the film.", "interface_dipole_eV": "How far joining raises the film's levels against the substrate's, from where a common vacuum level puts them."}, "search": ["the learned potential PET-MAD, with D3's dispersion, relaxed 32 placings of 2 pairs of endings, and has a work of separation of 2.12 J/m² for this one", "MoTe₂ ends, before relaxing and in one cell of its face, in Te, Mo at 1.8 Å", "VB ends, before relaxing and in one cell of its face, in V, B at 0.7 Å, B at 1.7 Å, V at 2.4 Å"], "other_endings": ["in the same DFT with VB ending in B, V at 0.7 Å, V at 2.3 Å, B at 3.0 Å, which ranks 1.35 J/m² behind: electron barrier 0.39 eV, hole barrier 0.82 eV, dipole +1.06 eV and work of separation 0.69 J/m², with a bare work function of 5.38 eV for VB and V–Te nearest across (its joined cell's furthest atom, of B, moved 0.23 Å)"], "bonding": "shortest distance across 2.62 Å (V–Te, the film's atom first); contacts within 1.17 times their covalent radii and 0.7 Å of both atoms' shortest: V–Te 12.9 per nm² at 2.62–3.09 Å", "structure": {"cell_A": [[0.0, 6.142, 0.0], [-8.865, -3.071, 0.0], [0.0, 0.0, 51.2]], "symbols": "Te Mo Te Te Mo Te Te Mo Te Te Mo Te Te Mo Te Te Mo Te Te Mo Te Te Mo Te Te Mo Te Te Mo Te Te Mo Te Te Mo Te Te Mo Te Te Mo Te Te Mo Te Te Mo Te Te Mo Te Te Mo Te Te Mo Te Te Mo Te V B B V V B B V V B B V V B B V V B B V V B B V V B B V V B B V V B B V V B B V V B B V V B B V V B B V V B B V V B B V V B B V V B B V V B B V", "substrate_atoms": 60, "positions_from_the_learned_potential_A": [[-5.32, 1.02, 6.82], [-7.1, 2.05, 8.61], [-5.32, 1.02, 10.4], [-7.09, 2.05, 13.88], [-5.32, 1.02, 15.68], [-7.09, 2.05, 17.47], [-5.32, 1.02, 21.0], [-7.09, 2.05, 22.8], [-5.32, 1.02, 24.59], [-7.09, 2.05, 28.1], [-5.31, 0.99, 29.86], [-7.07, 2.05, 31.66], [-1.78, 1.02, 6.82], [-3.55, 2.05, 8.61], [-1.78, 1.02, 10.4], [-3.55, 2.05, 13.88], [-1.77, 1.02, 15.68], [-3.55, 2.05, 17.47], [-1.77, 1.02, 21.0], [-3.55, 2.05, 22.8], [-1.77, 1.02, 24.59], [-3.54, 2.07, 28.1], [-1.76, 0.99, 29.86], [-3.54, 2.05, 31.63], [-3.55, 4.09, 6.82], [-5.33, -1.02, 8.61], [-3.55, 4.09, 10.4], [-5.32, -1.02, 13.88], [-3.55, 4.09, 15.68], [-5.32, -1.02, 17.47], [-3.55, 4.09, 21.0], [-5.32, -1.02, 22.8], [-3.55, 4.09, 24.59], [-5.31, -1.03, 28.08], [-3.54, 4.14, 29.89], [-5.32, -0.98, 31.75], [-7.1, -2.05, 6.82], [-0.01, 2.05, 8.61], [-7.1, -2.05, 10.4], [0.0, 2.05, 13.88], [-7.09, -2.05, 15.68], [0.0, 2.05, 17.47], [-7.09, -2.05, 21.0], [0.0, 2.05, 22.8], [-7.09, -2.05, 24.59], [-8.85, -1.02, 28.1], [-7.07, -2.03, 29.88], [-0.02, 2.06, 31.67], [-0.0, 4.09, 6.82], [-1.78, 5.12, 8.61], [-0.01, 4.09, 10.4], [-1.77, 5.12, 13.88], [0.0, 4.09, 15.68], [-1.77, 5.12, 17.47], [0.0, 4.09, 21.0], [-1.77, 5.12, 22.8], [0.0, 4.09, 24.59], [-1.77, 5.1, 28.08], [-0.01, 4.11, 29.88], [-1.76, 5.16, 31.75], [-2.08, 5.14, 44.38], [-0.6, 0.53, 43.82], [-2.08, 0.54, 42.82], [-0.6, 2.07, 42.15], [-2.08, 0.54, 40.5], [-0.6, 5.14, 39.84], [-2.08, 5.14, 38.84], [-0.6, 0.54, 38.18], [-2.08, 5.14, 36.53], [-0.6, 0.54, 35.86], [-2.08, 0.54, 34.87], [-0.58, 2.07, 34.25], [-2.08, 2.07, 44.38], [-0.6, 3.6, 43.82], [-2.08, 3.61, 42.82], [-0.6, 5.14, 42.15], [-2.08, 3.61, 40.5], [-0.6, 2.07, 39.84], [-2.08, 2.07, 38.84], [-0.6, 3.61, 38.18], [-2.08, 2.07, 36.53], [-0.6, 3.61, 35.86], [-2.08, 3.6, 34.87], [-0.62, 5.15, 34.23], [-5.04, -1.0, 44.38], [-3.56, 0.53, 43.82], [-5.04, 0.54, 42.82], [-3.56, 2.07, 42.15], [-5.04, 0.54, 40.5], [-3.56, -1.0, 39.84], [-5.04, -1.0, 38.84], [-3.56, 0.54, 38.17], [-5.03, -1.0, 36.53], [-3.56, 0.53, 35.85], [-5.03, 0.54, 34.87], [-3.56, 2.07, 34.24], [-5.04, 2.07, 44.38], [-3.56, 3.6, 43.82], [-5.04, 3.61, 42.82], [-3.56, -1.0, 42.15], [-5.04, 3.61, 40.5], [-3.56, 2.07, 39.84], [-5.04, 2.07, 38.84], [-3.56, 3.61, 38.17], [-5.03, 2.07, 36.53], [-3.56, 3.61, 35.84], [-5.03, 3.6, 34.87], [-3.56, -1.0, 34.18], [-7.99, -1.0, 44.38], [-6.51, 0.53, 43.82], [-7.99, 0.54, 42.82], [-6.51, 2.07, 42.15], [-7.99, 0.54, 40.5], [-6.51, -1.0, 39.84], [-7.99, -1.0, 38.84], [-6.51, 0.54, 38.18], [-7.99, -1.0, 36.53], [-6.51, 0.54, 35.86], [-7.99, 0.54, 34.88], [-6.54, 2.07, 34.25], [-7.99, 2.07, 44.38], [-6.51, 3.6, 43.82], [-7.99, -2.53, 42.82], [-6.51, -1.0, 42.15], [-7.99, -2.53, 40.5], [-6.51, 2.07, 39.84], [-7.99, 2.07, 38.84], [-6.51, 3.61, 38.18], [-7.99, 2.07, 36.53], [-6.51, 3.61, 35.86], [-7.99, -2.54, 34.88], [-6.5, -1.0, 34.23]], "relaxed_positions_A": [[-5.32, 1.02, 6.82], [-7.1, 2.05, 8.61], [-5.32, 1.02, 10.4], [-7.09, 2.05, 13.88], [-5.32, 1.02, 15.68], [-7.09, 2.05, 17.47], [-5.32, 1.02, 21.0], [-7.09, 2.05, 22.8], [-5.32, 1.02, 24.59], [-7.09, 2.06, 28.07], [-5.31, 1.03, 29.84], [-7.06, 2.05, 31.67], [-1.78, 1.02, 6.82], [-3.55, 2.05, 8.61], [-1.78, 1.02, 10.4], [-3.55, 2.05, 13.88], [-1.77, 1.02, 15.68], [-3.55, 2.05, 17.47], [-1.77, 1.02, 21.0], [-3.55, 2.05, 22.8], [-1.77, 1.02, 24.59], [-3.54, 2.07, 28.07], [-1.78, 1.02, 29.84], [-3.54, 2.02, 31.66], [-3.55, 4.09, 6.82], [-5.33, -1.02, 8.61], [-3.55, 4.09, 10.4], [-5.32, -1.02, 13.88], [-3.55, 4.09, 15.68], [-5.32, -1.02, 17.47], [-3.55, 4.09, 21.0], [-5.32, -1.02, 22.8], [-3.55, 4.09, 24.59], [-5.3, -1.03, 28.09], [-3.54, 4.09, 29.9], [-5.33, -0.97, 31.7], [-7.1, -2.05, 6.82], [-0.01, 2.05, 8.61], [-7.1, -2.05, 10.4], [0.0, 2.05, 13.88], [-7.09, -2.05, 15.68], [0.0, 2.05, 17.47], [-7.09, -2.05, 21.0], [0.0, 2.05, 22.8], [-7.09, -2.05, 24.59], [-8.85, -1.01, 28.07], [-7.09, -2.05, 29.87], [-0.02, 2.05, 31.66], [-0.0, 4.09, 6.82], [-1.78, 5.12, 8.61], [-0.01, 4.09, 10.4], [-1.77, 5.12, 13.88], [0.0, 4.09, 15.68], [-1.77, 5.12, 17.47], [0.0, 4.09, 21.0], [-1.77, 5.12, 22.8], [0.0, 4.09, 24.59], [-1.78, 5.11, 28.08], [0.01, 4.1, 29.87], [-1.75, 5.17, 31.7], [-2.08, 5.14, 44.41], [-0.6, 0.53, 43.86], [-2.08, 0.54, 42.85], [-0.6, 2.07, 42.18], [-2.08, 0.54, 40.54], [-0.6, 5.14, 39.88], [-2.08, 5.14, 38.87], [-0.6, 0.54, 38.21], [-2.08, 5.14, 36.55], [-0.6, 0.53, 35.87], [-2.08, 0.53, 34.9], [-0.56, 2.06, 34.24], [-2.08, 2.07, 44.41], [-0.6, 3.6, 43.86], [-2.08, 3.61, 42.85], [-0.6, 5.14, 42.18], [-2.08, 3.61, 40.54], [-0.6, 2.07, 39.88], [-2.08, 2.07, 38.87], [-0.6, 3.61, 38.2], [-2.08, 2.07, 36.54], [-0.6, 3.61, 35.86], [-2.08, 3.61, 34.89], [-0.58, 5.16, 34.2], [-5.04, -1.0, 44.41], [-3.56, 0.53, 43.86], [-5.04, 0.54, 42.85], [-3.56, 2.07, 42.18], [-5.03, 0.54, 40.54], [-3.56, -1.0, 39.88], [-5.03, -1.0, 38.87], [-3.56, 0.53, 38.2], [-5.04, -1.0, 36.55], [-3.56, 0.52, 35.87], [-5.04, 0.53, 34.89], [-3.55, 2.06, 34.28], [-5.04, 2.07, 44.41], [-3.56, 3.6, 43.86], [-5.04, 3.61, 42.85], [-3.56, -1.0, 42.18], [-5.03, 3.61, 40.54], [-3.56, 2.07, 39.88], [-5.03, 2.07, 38.87], [-3.56, 3.61, 38.2], [-5.03, 2.07, 36.54], [-3.56, 3.62, 35.86], [-5.04, 3.61, 34.89], [-3.55, -0.99, 34.21], [-7.99, -1.0, 44.41], [-6.51, 0.53, 43.86], [-7.99, 0.54, 42.85], [-6.51, 2.07, 42.18], [-7.99, 0.54, 40.54], [-6.51, -1.0, 39.88], [-7.99, -1.0, 38.87], [-6.51, 0.54, 38.2], [-8.0, -1.0, 36.56], [-6.51, 0.53, 35.87], [-7.99, 0.54, 34.9], [-6.56, 2.07, 34.25], [-7.99, 2.07, 44.41], [-6.51, 3.6, 43.86], [-7.99, -2.53, 42.85], [-6.51, -1.0, 42.18], [-7.99, -2.53, 40.54], [-6.51, 2.07, 39.88], [-7.99, 2.07, 38.87], [-6.51, 3.61, 38.2], [-7.98, 2.07, 36.56], [-6.51, 3.62, 35.86], [-7.99, -2.53, 34.91], [-6.54, -0.99, 34.2]], "largest_force_eV_per_A": 0.071}, "run_times": ["structure search with the learned potential PET-MAD and D3 (132 atoms): 232 s on 16 vCPUs (AMD EPYC).", "r²SCAN+rVV10 potentials and edges of a bulk crystal in our DFT code (6 atoms): 4 s on 16 vCPUs (AMD EPYC).", "HSE06 band edges of a bulk crystal in our DFT code (6 atoms): 31 s on 16 vCPUs (Intel Xeon).", "r²SCAN+rVV10 relaxation of a slab in our DFT code, 5 runs (60 to 132 atoms): 32 to 476 s each on 16 vCPUs (AMD EPYC, Intel Xeon).", "r²SCAN+rVV10 single point of a slab in our DFT code, 5 runs (60 to 132 atoms): 28 to 494 s each on 16 vCPUs (AMD EPYC, Intel Xeon)."]}